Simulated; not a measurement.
{"material": "P-4m2 Si₃Ge(210) [diamond structure (310)] on I4mm Pb₂ZrTiO₆(100) [perovskite (110)]", "family": "junctions of semiconductors and insulators", "design": {"substrate": "Pb2ZrTiO6", "film": "Si3Ge", "fit": 1}, "method": "One abrupt interface between two stoichiometric slabs in vacuum, at 0 K, with the film strained to the substrate. Indices are on the axes of each space group's standard setting. Each crystal was relaxed beforehand in r²SCAN+rVV10 in VASP. The learned potential PET-MAD ranked its faces and endings, and with D3 chose the arrangement, and but for magnetic metals and some other magnets set the film's thinning and inner displacements and each slab's far face, which DFT holds as they are. r²SCAN+rVV10 in our DFT code (PAW, 480 eV, dipole correction) relaxed up to 6 Å on each side of the interface, and the same atoms of each slab alone, for up to three pairs of endings. The values are those of the pair with the highest work of separation less the cost of its two cuts, which is the potential's less what the bare slabs gain in DFT. Band edges are those of the unstrained bulk crystals in HSE06, plus any spin–orbit shift, lined up by the atoms' potentials in each slab's middle, and followed to the interface along any field there. The spin–orbit shifts of Pb₂ZrTiO₆ are HSE06's own, on that build. They're how far the whole zone's edges move, against the mean potential, when the coupling is turned on. The spin–orbit shifts of Si₃Ge are from r²SCAN in VASP.", "check_against_measurements": {"summary": "The valence offsets were compared with published measurements on 103 pairs, whatever face was measured, and the conduction offsets on 40, many of them derived from measured gaps. They were 0.91 and 0.93 eV off (root mean square). Half of the valence offsets were within 0.38 eV, but 19 missed by over 1 eV, and the worst by 3.9 eV. Sorted afterwards, those with a face that is said to be made neutral by a partly filled plane, or with a warning of a field, did no better than predicting no change, and those with a gap of over 6 eV were about 1.2 eV off. The work and the dipole are unchecked. About a fifth of the library was added after this comparison: most of its magnets, ordered alloys and semimetals, every crystal of over 24 atoms, and those with Pr, Nd or a noble gas.", "properties": {"valence offset": {"bar": "missed, with a mean error in a change of 0.92 eV, against a bar of 0.35 and 1.76 for predicting no change", "least_change_taken_as_resolved": "0.95 eV"}, "conduction offset": {"bar": "missed, with a mean error in a change of 0.70 eV, against a bar of 0.35 and 1.42 for predicting no change", "least_change_taken_as_resolved": "0.95 eV"}}}, "known_limit": "Our DFT code often warns that a k-mesh, which is shifted off Γ, lacks the crystal's symmetry. For 107 bulk crystals with that warning, the HSE06 gaps were within 0.1 eV of VASP's. Its effect on the slabs is untested.", "warnings": ["Under this face, Si₃Ge's ordered cell has planes with unlike shares of Si and Ge, where a random alloy's are alike. So its bare levels and the values belong to this ordering and ending, and needn't be the alloy's.", "Pb₂ZrTiO₆ is a small ordered cell, which stands for a crystal whose mixed atoms are usually disordered. Its gap and band edges may differ from a random one's by a few tenths of an eV.", "Si₃Ge is a small ordered cell, which stands for a crystal whose mixed atoms are usually disordered. Its gap and band edges may differ from a random one's by a few tenths of an eV.", "Nothing tests how far the two crystals would react in time, or whether this interface could be grown. Other faces, endings or oxygen contents can give very different values."], "caution": "Some of these results are doubtful; see the notes after them.", "substrate": {"formula": "Pb2ZrTiO6", "space_group": "I4mm", "lattice_lengths_A": [5.683, 5.683, 8.287], "face": "(100)", "cells_in_the_ending": 1, "outer_planes_before_relaxing": "O₂, Pb₂ZrTiO₂ at 1.5 Å, O₄ at 2.9 Å (the cut goes through a plane of O₄, and leaves it partly filled, with O₂)", "on_the_relaxed_bare_face": "each element's outermost atom lies at a depth of 0.0 Å for Pb, 0.5 Å for O, 1.9 Å for Zr and 2.3 Å for Ti", "hse06_gap_eV": 3.11, "r2scan_rvv10_gap_without_spin_orbit_coupling_eV": 2.58, "spin_orbit_coupling_included": true, "bare_ionisation_energy_eV": 5.48, "bare_electron_affinity_eV": 2.36}, "film": {"formula": "Si3Ge", "space_group": "P-4m2", "lattice_lengths_A": [3.868, 3.868, 5.496], "face": "(210)", "cells_in_the_ending": 1, "outer_planes_before_relaxing": "Si, SiGe at 0.9 Å, Si₂ at 1.7 Å, SiGe at 2.6 Å (the cut goes through a plane of Si₂, and leaves it partly filled, with Si)", "on_the_relaxed_bare_face": "each element's outermost atom lies at a depth of 0.0 Å for Ge and 0.2 Å for Si", "note": "The lattice lengths are the unstrained crystal's, and the bare levels the strained film's.", "hse06_gap_eV": 0.82, "r2scan_rvv10_gap_without_spin_orbit_coupling_eV": 0.47, "spin_orbit_coupling_included": true, "bare_ionisation_energy_eV": 5.2, "bare_electron_affinity_eV": 4.37}, "fit": "1 cell of Si₃Ge(210) on 1 of Pb₂ZrTiO₆(100), with [001] along [010], in 47.1 Å² and 128 atoms; the film is strained by +3.4% and −4.2% in the plane and +0.2% along its normal", "values": {"valence_offset_eV": 3.15, "conduction_offset_eV": 0.87, "work_of_separation_J_per_m2": 1.84, "shortest_distance_across_A": 1.68, "interface_dipole_eV": 2.87, "alignment": "a broken gap (type III), with the lower conduction edge in Pb₂ZrTiO₆ and the higher valence edge in Si₃Ge"}, "standard_errors": {"valence_offset_eV": 0.2, "conduction_offset_eV": 0.2, "interface_dipole_eV": 0.2}, "definitions": {"valence_offset_eV": "The film's valence edge less the substrate's.", "conduction_offset_eV": "The film's conduction edge less the substrate's.", "work_of_separation_J_per_m2": "The energy to part the interface into two relaxed slabs, with the film still strained.", "shortest_distance_across_A": "The shortest distance between an atom of the substrate and one of the film.", "interface_dipole_eV": "How far joining raises the film's levels against the substrate's, from where a common vacuum level puts them.", "standard_errors": "Rough allowances for tied endings, a field in a slab, charge in r²SCAN's bands or a semimetal's gap on the k-mesh. They aren't statistical, and leave out the method's own error."}, "search": ["the learned potential PET-MAD, with D3's dispersion, relaxed 32 placings, and has a work of separation of 1.89 J/m² for this one", "Pb₂ZrTiO₆ ends, before relaxing and in one cell of its face, in O₂, Pb₂ZrTiO₂ at 1.5 Å, O₄ at 2.9 Å (the cut goes through a plane of O₄, and leaves it partly filled, with O₂)", "Si₃Ge ends, before relaxing and in one cell of its face, in Si, SiGe at 0.9 Å, Si₂ at 1.7 Å, SiGe at 2.6 Å (the cut goes through a plane of Si₂, and leaves it partly filled, with Si)", "Pb₂ZrTiO₆'s indices are on its ordered cell's axes, and its (100) is the (110) face of its parent perovskite", "Si₃Ge's indices are on its ordered cell's axes, and its (210) is the (310) face of its parent diamond structure", "the far face of Si₃Ge, away from the interface, is capped with hydrogen, which the count of atoms includes"], "other_endings": [], "bonding": "shortest distance across 1.68 Å (Si–O, the film's atom first); contacts within 1.17 times their covalent radii and 0.7 Å of both atoms' shortest: Si–O 6.4 per nm² at 1.68–1.71 Å, Si–Pb 2.1 per nm² at 2.75 Å, Ge–Pb 2.1 per nm² at 2.98 Å", "structure": {"cell_A": [[5.683, 0.0, 0.0], [0.0, 8.287, 0.0], [0.0, 0.0, 57.6]], "symbols": "O O Pb Pb Zr Ti O O O O O O Pb Pb Zr Ti O O O O O O Pb Pb Zr Ti O O O O O O Pb Pb Zr Ti O O O O O O Pb Pb Zr Ti O O O O O O Pb Pb Zr Ti O O O O O O Pb Pb Zr Ti O O O O Si Ge Si Si Si Ge Si Si Si Ge Si Si Si Ge Si Si Si Ge Si Si Si Ge Si Si Si Ge Si Si Si Ge Si Si Si Ge Si Si Si Ge Si Si Si Ge Si Si Si Ge Si Si Si Ge Si Si H H H H H H", "substrate_atoms": 70, "positions_from_the_learned_potential_A": [[1.81, 6.65, 6.88], [4.35, 2.4, 6.84], [2.78, 0.2, 7.84], [3.12, 4.22, 7.57], [0.25, 6.49, 8.02], [5.59, 2.33, 8.11], [5.48, 4.53, 7.97], [0.29, 0.46, 8.07], [4.58, 2.46, 9.6], [1.73, 2.71, 8.96], [1.28, 6.54, 9.66], [4.04, 6.8, 9.22], [5.59, 4.3, 10.91], [0.16, 0.11, 10.85], [2.81, 2.4, 10.71], [2.92, 6.5, 10.71], [2.65, 0.43, 10.68], [3.03, 4.66, 10.78], [1.46, 6.78, 12.16], [4.22, 6.78, 12.16], [4.3, 2.64, 12.24], [1.38, 2.64, 12.24], [2.84, 0.07, 13.62], [2.84, 4.21, 13.62], [5.68, 6.49, 13.62], [5.68, 2.36, 13.62], [0.0, 4.54, 13.62], [5.68, 0.53, 13.62], [4.3, 2.64, 15.0], [1.38, 2.64, 15.0], [1.46, 6.78, 15.08], [4.22, 6.78, 15.08], [5.68, 4.21, 16.46], [5.68, 0.07, 16.46], [2.84, 2.35, 16.46], [2.84, 6.51, 16.46], [2.84, 0.39, 16.46], [2.84, 4.67, 16.46], [1.46, 6.78, 17.84], [4.22, 6.78, 17.84], [4.3, 2.64, 17.92], [1.38, 2.64, 17.92], [2.84, 0.07, 19.3], [2.84, 4.21, 19.3], [5.68, 6.49, 19.3], [5.68, 2.36, 19.3], [0.0, 4.54, 19.3], [5.68, 0.53, 19.3], [4.3, 2.64, 20.68], [1.38, 2.64, 20.68], [1.36, 6.68, 20.87], [4.13, 6.7, 20.76], [0.2, 4.31, 21.84], [0.24, 0.11, 22.1], [2.93, 2.38, 22.21], [2.88, 6.45, 22.17], [2.65, 0.41, 22.09], [2.79, 4.64, 22.16], [1.33, 6.83, 23.65], [4.16, 6.83, 23.54], [4.24, 2.18, 23.78], [1.27, 2.57, 23.45], [2.72, 0.03, 24.96], [2.54, 3.73, 26.84], [5.47, 6.27, 24.99], [0.04, 2.62, 24.76], [5.56, 4.35, 25.25], [0.75, 7.27, 26.43], [0.76, 1.37, 25.91], [3.89, 6.72, 26.33], [1.79, 6.08, 49.7], [4.78, 0.45, 48.84], [3.44, 4.67, 48.81], [2.11, 3.01, 47.87], [0.66, 7.17, 47.96], [4.88, 5.5, 47.1], [3.44, 1.29, 47.06], [2.03, 7.92, 46.21], [0.64, 3.8, 46.22], [4.89, 2.11, 45.35], [3.43, 6.25, 45.35], [2.03, 4.58, 44.48], [0.65, 0.44, 44.48], [4.87, 7.05, 43.62], [3.44, 2.91, 43.62], [2.03, 1.25, 42.75], [0.65, 5.39, 42.75], [4.87, 3.73, 41.88], [3.44, 7.88, 41.88], [2.03, 6.22, 41.02], [0.65, 2.08, 41.02], [4.87, 0.42, 40.15], [3.44, 4.56, 40.15], [2.03, 2.9, 39.28], [0.65, 7.05, 39.28], [4.87, 5.39, 38.41], [3.44, 1.25, 38.42], [2.03, 7.88, 37.55], [0.65, 3.73, 37.55], [4.87, 2.08, 36.68], [3.44, 6.22, 36.68], [2.03, 4.56, 35.82], [0.65, 0.42, 35.82], [4.87, 7.05, 34.95], [3.44, 2.91, 34.95], [2.03, 1.25, 34.08], [0.65, 5.39, 34.08], [4.87, 3.73, 33.21], [3.44, 7.88, 33.21], [2.06, 6.19, 32.33], [0.65, 2.06, 32.39], [4.92, 0.36, 31.51], [3.48, 4.56, 31.38], [1.98, 2.87, 30.67], [0.67, 6.97, 30.58], [4.94, 5.36, 29.55], [3.4, 1.19, 29.91], [2.08, 7.86, 28.91], [0.64, 3.5, 28.83], [4.59, 2.0, 28.08], [3.35, 6.12, 27.81], [0.53, 0.4, 27.28], [0.8, 5.16, 50.35], [2.25, 7.01, 50.76], [5.37, 1.59, 49.65], [3.92, 7.96, 49.82], [4.26, 4.06, 49.91], [1.33, 2.47, 49.02]], "relaxed_positions_A": [[1.81, 6.65, 6.88], [4.35, 2.4, 6.84], [2.78, 0.2, 7.84], [3.12, 4.22, 7.57], [0.25, 6.49, 8.02], [5.59, 2.33, 8.11], [5.48, 4.53, 7.97], [0.29, 0.46, 8.07], [4.58, 2.46, 9.6], [1.73, 2.71, 8.96], [1.28, 6.54, 9.66], [4.04, 6.8, 9.22], [5.59, 4.3, 10.91], [0.16, 0.11, 10.85], [2.81, 2.4, 10.71], [2.92, 6.5, 10.71], [2.65, 0.43, 10.68], [3.03, 4.66, 10.78], [1.46, 6.78, 12.16], [4.22, 6.78, 12.16], [4.3, 2.64, 12.24], [1.38, 2.64, 12.24], [2.84, 0.07, 13.62], [2.84, 4.21, 13.62], [5.68, 6.49, 13.62], [5.68, 2.36, 13.62], [0.0, 4.54, 13.62], [5.68, 0.53, 13.62], [4.3, 2.64, 15.0], [1.38, 2.64, 15.0], [1.46, 6.78, 15.08], [4.22, 6.78, 15.08], [5.68, 4.21, 16.46], [5.68, 0.07, 16.46], [2.84, 2.35, 16.46], [2.84, 6.51, 16.46], [2.84, 0.39, 16.46], [2.84, 4.67, 16.46], [1.46, 6.78, 17.84], [4.22, 6.78, 17.84], [4.3, 2.64, 17.92], [1.38, 2.64, 17.92], [2.84, 0.07, 19.3], [2.84, 4.21, 19.3], [5.68, 6.49, 19.3], [5.68, 2.36, 19.3], [0.0, 4.54, 19.3], [5.68, 0.53, 19.3], [4.3, 2.64, 20.68], [1.38, 2.64, 20.68], [1.37, 6.68, 20.84], [4.13, 6.73, 20.73], [0.26, 4.34, 21.89], [0.18, 0.11, 22.11], [2.94, 2.36, 22.22], [2.86, 6.51, 22.2], [2.68, 0.41, 22.02], [2.76, 4.67, 22.14], [1.36, 6.84, 23.62], [4.2, 6.9, 23.5], [4.29, 2.11, 23.76], [1.26, 2.56, 23.42], [2.78, 0.09, 25.06], [2.5, 3.74, 26.75], [5.48, 6.27, 24.97], [0.06, 2.6, 24.77], [5.44, 4.35, 25.09], [0.77, 7.18, 26.44], [0.7, 1.24, 25.83], [3.89, 6.69, 26.29], [1.78, 6.05, 49.64], [4.77, 0.42, 48.78], [3.44, 4.64, 48.76], [2.11, 2.98, 47.82], [0.65, 7.14, 47.91], [4.87, 5.46, 47.04], [3.44, 1.26, 47.0], [2.03, 7.89, 46.15], [0.64, 3.77, 46.17], [4.89, 2.08, 45.3], [3.42, 6.22, 45.3], [2.03, 4.55, 44.42], [0.65, 0.4, 44.42], [4.86, 7.02, 43.56], [3.43, 2.87, 43.56], [2.02, 1.22, 42.7], [0.64, 5.36, 42.7], [4.86, 3.7, 41.83], [3.43, 7.85, 41.83], [2.02, 6.19, 40.96], [0.64, 2.04, 40.96], [4.86, 0.39, 40.09], [3.43, 4.53, 40.09], [2.02, 2.87, 39.23], [0.64, 7.02, 39.23], [4.86, 5.36, 38.36], [3.43, 1.22, 38.36], [2.02, 7.85, 37.49], [0.64, 3.7, 37.49], [4.86, 2.04, 36.62], [3.43, 6.19, 36.63], [2.02, 4.53, 35.76], [0.64, 0.39, 35.76], [4.86, 7.02, 34.89], [3.43, 2.87, 34.89], [2.02, 1.22, 34.03], [0.64, 5.36, 34.03], [4.86, 3.7, 33.16], [3.43, 7.85, 33.16], [2.06, 6.16, 32.28], [0.63, 2.03, 32.33], [4.92, 0.32, 31.46], [3.47, 4.52, 31.33], [1.96, 2.85, 30.6], [0.66, 6.93, 30.53], [4.93, 5.31, 29.5], [3.39, 1.16, 29.87], [2.09, 7.82, 28.88], [0.64, 3.47, 28.75], [4.54, 1.97, 28.01], [3.36, 6.08, 27.8], [0.5, 0.34, 27.27], [0.8, 5.13, 50.29], [2.24, 6.98, 50.7], [5.36, 1.56, 49.59], [3.91, 7.92, 49.77], [4.25, 4.03, 49.85], [1.33, 2.44, 48.96]], "largest_force_eV_per_A": 0.039}, "notes_on_the_results": {"warnings": ["The slab of Pb₂ZrTiO₆ carries a field, by which its levels are put 0.13 eV lower at the interface than in its middle. The values are less sure for that.", "Pb₂ZrTiO₆'s bare levels, and so the dipole, are those of its partly filled plane, and may be far from a real surface's. So may the line-up, where the crystals hardly bond.", "Si₃Ge's bare levels, and so the dipole, are those of its partly filled plane, and may be far from a real surface's. So may the line-up, where the crystals hardly bond.", "In r²SCAN's narrower gaps the two crystals' bands overlap, so charge that passes between them may make the offsets too small.", "The joined cell has rearranged, moving an atom of O in Pb₂ZrTiO₆ by 2.3 Å, and another search could end elsewhere.", "The crystals have begun to react or mix, and the values include that. These atoms have lost at least half of their shortest bonds to their own crystal, and are bonded to the other: 1 O of Pb₂ZrTiO₆ (from Ti to Si).", "Alone, the slab of Pb₂ZrTiO₆ has rearranged, moving an atom of O by 2.9 Å, much as in the joined cell. Its bare levels are that slab's, and the work is measured against it.", "Alone, the slab of Si₃Ge has rearranged, moving an atom of Si by 1.2 Å. Its bare levels are that slab's, and the work is measured against it.", "The comparison with measurements had no search of the whole zone, and took every spin–orbit shift from r²SCAN, so it doesn't test how the edges of Pb₂ZrTiO₆ are found here."]}, "run_times": ["structure search with the learned potential PET-MAD and D3 (128 atoms): 360 s on 16 vCPUs (Intel Xeon).", "r²SCAN+rVV10 potentials and edges of a bulk crystal in our DFT code, 2 runs (4 to 10 atoms): 4 to 7 s each on 16 vCPUs (AMD EPYC).", "HSE06 band edges of a bulk crystal in our DFT code, 2 runs (4 to 10 atoms): 7 to 39 s each on 16 vCPUs (AMD EPYC, Intel Xeon).", "r²SCAN+rVV10 relaxation of a slab in our DFT code, 3 runs (58 to 128 atoms): 45 to 304 s each on 16 vCPUs (AMD EPYC, Intel Xeon).", "r²SCAN+rVV10 single point of a slab in our DFT code, 3 runs (58 to 128 atoms): 35 to 170 s each on 16 vCPUs (AMD EPYC).", "HSE06 band edges of Pb₂ZrTiO₆, at listed points and over the zone, in our DFT code (10 atoms): 21 s on 16 vCPUs (AMD EPYC).", "HSE06 band edges of Pb₂ZrTiO₆ over the zone, without and with spin–orbit coupling, each started from r²SCAN, in our DFT code (10 atoms): 351 s on 16 vCPUs (Intel Xeon).", "HSE06 band edges of Si₃Ge, at listed points and over the zone, in our DFT code (4 atoms): 11 s on 16 vCPUs (AMD EPYC)."]}